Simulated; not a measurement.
{"property": "nucleation of a metal on a surface: a small cluster, flat against heaped", "metal": "Mo", "atoms": 3, "substrate": "α-cristobalite SiO₂(101) with 2.4 OSiMe₃ and 2.4 OH per nm²", "series": ["Mo clusters on α-cristobalite SiO₂(101) with 2.4 OSiMe₃ and 2.4 OH per nm², by the number of atoms", "Clusters of 3 atoms on α-cristobalite SiO₂(101) with 2.4 OSiMe₃ and 2.4 OH per nm², by the metal", "Clusters of 3 Mo atoms, by the substrate"], "slab": "The slab was cut from the bulk crystal, with two sheets of tetrahedra. Its lowest layers are held at the bulk's places, and their cut bonds are capped with H. Its top was annealed with the learned potential PET-MAD-S 1.6, and r²SCAN+rVV10 then chose among several forms. SiMe₃ took the place of H in half of the silanols. Its cell has 160 atoms. The groups are crowded, and this is one of several ways to place them.", "method": "Plane-wave PAW DFT, with a dipole correction, a 2×2 k-mesh and 0.03 eV of Gaussian smearing, from which the energies are extrapolated to none. r²SCAN+rVV10 (cutoff 570 eV) chose the structures. PBEsol (510 eV) and rev-vdW-DF2 (510 eV) relaxed those again wherever they give a value, with no wider search. All are on r²SCAN+rVV10's lattice. In the DFT code each final energy had a search for lower electronic states with collinear spins, which doesn't try every magnetic order. There is no spin–orbit, zero-point or thermal term, and no vibrations were calculated. The free atom is in each method's lowest state, which needn't be the real atom's.", "search": "The learned potentials PET-MAD-S v1.6.0 and PET-OMat-S v1.0.0 (with D3) and a third one relaxed 474 random, grown and altered starts, some of them as deep as the lone adatom, and any that split or came within 4.3 Å of its periodic image was dropped. r²SCAN+rVV10 at 450 eV on a 1×1 k-mesh shifted off Γ began to relax 34 of their low structures, and went on with 13, of which 7 had the full settings. A potential also chose some of the relaxations' steps, but every structure here ends on DFT's own forces (at most 0.06 eV/Å, or 0.08 in the other relaxed methods).", "definitions": "A cluster is heaped if an atom sits on top of others, or stands over 1.2 Å above one and clearly further from the slab, so an upright one counts. Any other is called flat, and can be tilted, puckered or even three-dimensional. Either may be a saddle. One under which a bond of the slab has parted counts apart, as reacted. Reactions, alloying and defects weren't searched for. But for their difference, the energies are of the lower of flat and heaped, and a positive binding is a gain.", "known_errors": "This method missed our own marks against measurements. In r²SCAN+rVV10, dimers' binding on metals had a median error of 47% (0.09 eV; always guessing the measured median gives 34%), too strong in 6 of 14, with the right sign in 10 of 11 changes over 0.1 eV. Lone atoms' binding, nearly all on metals, had a median error of 26% (0.53 eV; always guessing the measured median gives 15%), too strong in 21 of 26, with the right sign in 48 of 62 changes over 0.1 eV. Whether the flat cluster of six is the lower gave the observed wetting in 50 of 59 pairs, and wrongly said 'wets' in 9 and 'does not wet' in 0, while guessing that metals alone are wetted gets 50. No nitride, silica or passivated face was among these. A search of twice the effort from another seed, on 25 random pairs of this sort, ended over 0.1 eV lower for 8 of 129 structures and as much higher for 1 (by at most 1.2 eV, or 11% of that one's binding against free atoms). It found 6 forms that the first hadn't, and missed 3. With a denser mesh (and a metal one layer thicker) or a wider sheet, the binding per atom of 12 clusters of four against free atoms moved by at most 0.09 eV (2%). Heaped less flat moved by at most 0.11 eV (10% of its mean size), but for one case whose new search missed the lowest heap, by 2.0 eV.", "doubts": ["Some of these results are doubtful; see the notes after them."], "energies_eV": {"heaped less flat, for the whole cluster (positive if flat is lower)": {"r²SCAN+rVV10": -0.38, "PBEsol": -0.34, "rev-vdW-DF2": -0.44}, "binding per atom, against lone adatoms": {"r²SCAN+rVV10": 1.51, "PBEsol": 2.71, "rev-vdW-DF2": 2.4}, "binding of the last atom, against a lone adatom": {"r²SCAN+rVV10": 1.89, "PBEsol": 3.24, "rev-vdW-DF2": 2.77}, "energy per atom over the bulk metal": {"r²SCAN+rVV10": 4.04, "PBEsol": 4.16, "rev-vdW-DF2": 3.95}, "binding per atom, against free atoms": {"r²SCAN+rVV10": 1.95, "PBEsol": 2.96, "rev-vdW-DF2": 2.81}}, "agreement_on_the_sign": {"heaped less flat, for the whole cluster (positive if flat is lower)": "all 3 methods agree", "binding per atom, against lone adatoms": "all 3 methods agree"}, "reacted_over_the_lowest_intact_in_r²SCAN+rVV10_eV": -2.48, "structures_in_r²SCAN+rVV10": {"surface_cell_ang": [[12.86, 0.0], [-2.05, 12.69]], "flat": {"shape": "planar", "raised_atoms": 0, "distances_between_neighbours_ang": [2.1, 2.32, 2.35], "each_atom's_nearest_in_the_slab_ang": ["O 2.49, H 2.60", "H 2.28, O 2.36", "H 2.38, H 2.47, O 2.53, C 2.83, O 2.87"], "heights_over_the_clean_slab's_highest_atom_but_H_ang": [-1.57, -1.41, -1.88], "largest_move_of_a_slab_atom_but_H_ang": 0.58, "bader_charge_e": 0.38, "atoms'_Hirshfeld_moments_muB": [0.4, 1.7, -0.3], "moment_of_the_cell_muB": 2.0, "highest_filled_and_lowest_empty_level_on_the_mesh_from_the_vacuum_eV": [-2.66, -1.74], "binding_within_the_cluster_lifted_off_and_frozen_eV": 4.07, "binding_of_that_frozen_cluster_to_the_slab_eV": 1.4, "distance_to_its_periodic_image_ang": 10.6, "atoms_from_its_middle_ang": ["Mo -0.44 1.17 0.05", "Mo 1.34 -0.31 0.21", "Mo -0.90 -0.85 -0.26"], "nearest_slab_atoms_ang": ["H 2.20 0.80 -1.59", "O 2.68 -0.06 -1.71", "H 0.22 -2.77 0.61", "H -2.00 -1.78 1.75", "O -1.04 2.86 -1.68", "O -1.33 -1.37 -2.70", "H 0.16 3.56 0.88", "H -0.84 -3.60 -0.61", "C 0.18 -3.47 -0.25", "H 0.77 -3.02 -1.06", "O -2.90 -2.72 -1.13", "H -1.32 3.75 -1.44", "C -2.47 -2.78 1.71", "H 2.57 2.23 1.69", "Si -2.69 -2.28 -2.66", "O -0.23 1.03 -3.34"]}, "heaped": {"shape": "planar", "raised_atoms": 1, "distances_between_neighbours_ang": [2.09, 2.28, 2.45], "each_atom's_nearest_in_the_slab_ang": ["H 2.35, O 2.36, H 2.50", "H 2.92, H 3.04, H 3.08, H 3.24", "H 2.22, C 2.70, O 2.80"], "heights_over_the_clean_slab's_highest_atom_but_H_ang": [-2.32, -0.38, -1.76], "largest_move_of_a_slab_atom_but_H_ang": 0.94, "bader_charge_e": 0.4, "atoms'_Hirshfeld_moments_muB": [-0.2, 0.0, 1.9], "moment_of_the_cell_muB": 2.0, "highest_filled_and_lowest_empty_level_on_the_mesh_from_the_vacuum_eV": [-2.97, -1.73], "binding_within_the_cluster_lifted_off_and_frozen_eV": 4.1, "binding_of_that_frozen_cluster_to_the_slab_eV": 1.75, "distance_to_its_periodic_image_ang": 11.4, "atoms_from_its_middle_ang": ["Mo 0.57 0.84 -0.83", "Mo 0.49 0.06 1.10", "Mo -1.06 -0.90 -0.27"], "nearest_slab_atoms_ang": ["H -0.30 -2.85 0.47", "H 2.16 -0.87 -1.10", "O 2.23 -0.39 -1.97", "H -1.76 1.69 -1.13", "H -2.69 -2.02 1.56", "C -0.39 -3.52 -0.42", "O 1.86 3.19 -1.28", "H 0.25 -3.13 -1.21", "H -1.42 -3.58 -0.77", "O -1.89 -1.72 -2.81", "O -1.60 2.44 -1.77", "H -0.46 3.15 0.74", "O -0.79 0.64 -3.50", "H 2.39 2.37 1.67"]}, "reacted": {"shape": "planar", "distances_between_neighbours_ang": [2.07, 2.28, 2.39], "each_atom's_nearest_in_the_slab_ang": ["O 2.45, H 2.48, O 2.49", "H 1.77, H 1.99, O 2.02", "H 2.08"], "heights_over_the_clean_slab's_highest_atom_but_H_ang": [-2.23, -1.74, -0.91], "slab_bonds_parted": {"H–O": 1}, "largest_move_of_a_slab_atom_but_H_ang": 0.42, "bader_charge_e": 1.39, "atoms'_Hirshfeld_moments_muB": [0.0, 0.0, 0.0], "moment_of_the_cell_muB": 0.0, "highest_filled_and_lowest_empty_level_on_the_mesh_from_the_vacuum_eV": [-3.34, -1.62], "distance_to_its_periodic_image_ang": 10.6, "atoms_from_its_middle_ang": ["Mo -0.91 0.68 -0.60", "Mo 1.38 0.18 -0.11", "Mo -0.47 -0.86 0.71"], "nearest_slab_atoms_ang": ["H 1.57 -1.22 0.94", "H 1.72 0.89 1.72", "O 2.06 -0.72 -1.79", "O -2.37 2.23 -1.81", "H -1.03 2.68 0.85", "O -1.44 0.21 -2.98", "H -0.44 -3.41 0.68", "C 2.03 1.99 1.60", "O 1.65 2.55 -1.19", "H 3.84 -0.31 1.44", "Si 1.37 3.19 0.33", "H -2.93 -2.50 1.50", "H 3.12 2.02 1.66", "Si -2.21 1.60 -3.32", "C -0.42 3.57 0.65", "H -2.80 3.09 -1.67", "H 0.17 -3.58 -0.96", "C -0.51 -4.03 -0.23"]}}, "lone_adatom": {"binding_against_the_free_atom_eV": {"r²SCAN+rVV10": 0.44, "PBEsol": 0.25, "rev-vdW-DF2": 0.41}, "in_r²SCAN+rVV10": {"each_atom's_nearest_in_the_slab_ang": ["H 2.77, O 2.79, H 3.12"], "heights_over_the_clean_slab's_highest_atom_but_H_ang": [-1.48], "largest_move_of_a_slab_atom_but_H_ang": 0.12, "bader_charge_e": 0.15, "atoms'_Hirshfeld_moments_muB": [5.4], "moment_of_the_cell_muB": 6.0, "highest_filled_and_lowest_empty_level_on_the_mesh_from_the_vacuum_eV": [-3.8, -1.4]}}, "free_atom's_unpaired_electrons": {"r²SCAN+rVV10": 6.0, "PBEsol": 6.0, "rev-vdW-DF2": 6.0, "HSE06+D3(BJ)": 6.0}, "bulk_metal_cohesive_energy_eV": {"r²SCAN+rVV10": 5.99, "PBEsol": 7.12, "rev-vdW-DF2": 6.76}, "clean_slab_in_r²SCAN+rVV10": {"band_edges_from_the_vacuum_on_a_2x2_mesh_through_Gamma_eV": [-6.86, -0.93]}, "other_runs": "Those of the lone adatom, the clean slab and the other references are in this pair's record of two atoms, and each smaller cluster's in its own.", "notes_on_the_results": {"doubts": ["The lone adatom lies 1.5 Å below the slab's highest atom but H, and so in the surface or a hollow of it.", "An atom of the flat cluster of 2 lies 1.4 Å below the slab's highest atom but H, and so in the surface or a hollow of it.", "Under the heaped cluster of 2, a slab atom over 4.5 Å away moved by 0.6 Å, so its energy may include a change of the surface itself.", "An atom of the heaped cluster of 2 lies 2.2 Å below the slab's highest atom but H, and so in the surface or a hollow of it.", "Under the flat cluster, a slab atom over 4.5 Å away moved by 0.5 Å, so its energy may include a change of the surface itself.", "An atom of the flat cluster lies 1.9 Å below the slab's highest atom but H, and so in the surface or a hollow of it.", "Under the heaped cluster, a slab atom over 4.5 Å away moved by 0.8 Å, so its energy may include a change of the surface itself.", "An atom of the heaped cluster lies 2.3 Å below the slab's highest atom but H, and so in the surface or a hollow of it.", "The flat cluster lies down in the surface or beneath it, and the heaped one higher, so heaped less flat compares two places, and isn't a preference of shape.", "With 2 and 3 Mo a reacted structure lies lower in r²SCAN+rVV10, so the intact ones that the energies use are only metastable.", "The program questioned the state or energy of the flat cluster in rev-vdW-DF2 (reoriented_spins), the heaped cluster in PBEsol (reoriented_spins) and the heaped cluster in rev-vdW-DF2 (reoriented_spins)."]}, "run_times": ["relaxations with a learned potential, and not DFT, 4 runs (163 atoms): 1 to 23 s each on one shared H100.", "search for a cluster's structures on the learned potential PET-MAD-S v1.6.0 (163 atoms): 1,632 s on 8 vCPUs (AMD EPYC).", "search for a cluster's structures on the learned potential PET-OMat-S v1.0.0 (163 atoms): 1,657 s on 8 vCPUs (AMD EPYC).", "r²SCAN+rVV10 points of a first look at a cluster, in the DFT code, 9 runs (163 atoms): 297 to 717 s each on 8 vCPUs (AMD EPYC, Intel Xeon).", "r²SCAN+rVV10 points of a first look at a cluster (first steps chosen on PET-OMat-S v1.0.0, corrected to them), in the DFT code, 8 runs (163 atoms): 224 to 737 s each on 8 vCPUs (AMD EPYC, Intel Xeon).", "r²SCAN+rVV10 points of a first look at a cluster (first steps chosen on PET-MAD-S v1.6.0, corrected to them), in the DFT code, 7 runs (163 atoms): 337 to 1,402 s each on 8 vCPUs (AMD EPYC, Intel Xeon).", "r²SCAN+rVV10 points of a first look at a cluster (first steps chosen on PET-MAD-S v1.6.0, corrected to them), in the DFT code, 5 runs (163 atoms): 30 to 46 s each on one H100.", "r²SCAN+rVV10 points that relax a cluster (first steps chosen on PET-MAD-S v1.6.0, corrected to them), in the DFT code, 3 runs (163 atoms): 706 to 2,132 s each on 8 vCPUs (AMD EPYC, Intel Xeon).", "r²SCAN+rVV10 points that relax a cluster, in the DFT code, 8 runs (163 atoms): 238 to 1,338 s each on 8 vCPUs (AMD EPYC, Intel Xeon).", "r²SCAN+rVV10 points that relax a cluster, with the search for lower states, in the DFT code, 6 runs (163 atoms): 713 to 4,225 s each on 16 vCPUs (AMD EPYC, AMD EPYC 9755, Intel Xeon).", "search for a cluster's structures at the lone adatom's depth, on the learned potential PET-MAD-S v1.6.0, 2 runs (163 atoms): 373 to 555 s each on 16 vCPUs (AMD EPYC).", "search for a cluster's structures at the lone adatom's depth, on the learned potential PET-OMat-S v1.0.0, 2 runs (163 atoms): 342 to 579 s each on 16 vCPUs (AMD EPYC, Intel Xeon).", "r²SCAN+rVV10 points that relax a cluster, with the search for lower states (first steps chosen on PET-MAD-S v1.6.0, corrected to them), in the DFT code, 2 runs (163 atoms): 703 to 859 s each on 16 vCPUs (AMD EPYC, Intel Xeon).", "r²SCAN+rVV10 points of a first look at a cluster (first steps chosen on PET-OMat-S v1.0.0, corrected to them), in the DFT code, 4 runs (163 atoms): 24 to 37 s each on one H100.", "r²SCAN+rVV10 points that relax a cluster (first steps chosen on PET-MAD-S v1.6.0, corrected to them), in the DFT code, 2 runs (163 atoms): 48 to 51 s each on one H100.", "r²SCAN+rVV10 points that relax a cluster, with the search for lower states (first steps chosen on PET-MAD-S v1.6.0, corrected to them), in the DFT code (163 atoms): 53 s on one H100.", "PBEsol points that relax a cluster, with the search for lower states (first steps chosen on PET-MAD-S v1.6.0, corrected to them), in the DFT code (163 atoms): 600 s on 16 vCPUs (AMD EPYC).", "rev-vdW-DF2 points that relax a cluster, with the search for lower states (first steps chosen on PET-MAD-S v1.6.0, corrected to them), in the DFT code (163 atoms): 699 s on 16 vCPUs (AMD EPYC).", "r²SCAN+rVV10 single points of a cluster lifted off its slab, with the search for lower states, in the DFT code (3 atoms): 315 s on 8 vCPUs (Intel Xeon).", "PBEsol points that relax a cluster, with the search for lower states (first steps chosen on PET-MAD-S v1.6.0, corrected to them), in the DFT code (163 atoms): 69 s on one H100.", "rev-vdW-DF2 points that relax a cluster, with the search for lower states (first steps chosen on PET-MAD-S v1.6.0, corrected to them), in the DFT code (163 atoms): 78 s on one H100.", "r²SCAN+rVV10 single points of a cluster lifted off its slab, with the search for lower states, in the DFT code (3 atoms): 14 s on one H100."]}